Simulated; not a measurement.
{"property": "nucleation of a metal on a surface: a small cluster, flat against heaped", "metal": "Bi", "atoms": 5, "substrate": "bare cubic TaN(100), distorted", "series": ["Bi clusters on bare cubic TaN(100), distorted, by the number of atoms", "Clusters of 5 atoms on bare cubic TaN(100), distorted, by the metal", "Clusters of 5 Bi atoms, by the substrate"], "slab": "The slab was cut from the bulk crystal, with 3 atomic layers. The lowest is held at the bulk's places. Its cell has 96 atoms. Real cubic TaN has vacancies. This perfect, thin slab distorts, which in r²SCAN+rVV10 lifts one top N in four and lowers the energy by about 0.17 eV for each top Ta. That pattern is this cell's, not a measured one, and another functional or an adsorbate can change it. ", "method": "Plane-wave PAW DFT, with a dipole correction, a 3×3 k-mesh and 0.15 eV of Gaussian smearing, from which the energies are extrapolated to none. PBEsol (cutoff 510 eV) chose the structures. r²SCAN+rVV10 (510 eV) and RPBE (510 eV) relaxed those again wherever they give a value, with no wider search. All are on r²SCAN+rVV10's lattice. In the DFT code each final energy had a search for lower electronic states with collinear spins, which doesn't try every magnetic order. There is no spin–orbit, zero-point or thermal term, and no vibrations were calculated. The free atom is in each method's lowest state, which needn't be the real atom's.", "search": "The learned potentials PET-MAD-S v1.6.0 and PET-OMat-S v1.0.0 (with D3) and a third one relaxed 490 random, grown and altered starts, and any that split or came within 4.3 Å of its periodic image was dropped. PBEsol at 450 eV on a 2×2 k-mesh shifted off Γ began to relax 25 of their low structures, and went on with 8, of which 3 had the full settings. A potential also chose some of the relaxations' steps, but every structure here ends on DFT's own forces (at most 0.06 eV/Å, or 0.08 in the other relaxed methods). In RPBE the lone adatom is a lower one, at another site or spin than the one that is printed, from a separate search for its diffusion in the same cell. The clusters had no such search, so that is left out of the agreement on the binding's sign.", "definitions": "A cluster is heaped if an atom sits on top of others, or stands over 1.2 Å above one and clearly further from the slab, so an upright one counts. Any other is called flat, and can be tilted, puckered or even three-dimensional. Either may be a saddle. One under which a bond of the slab has parted counts apart, as reacted. Reactions, alloying and defects weren't searched for. But for their difference, the energies are of the lower of flat and heaped, and a positive binding is a gain.", "known_errors": "This method missed our own marks against measurements. In r²SCAN+rVV10, dimers' binding on metals had a median error of 47% (0.09 eV; always guessing the measured median gives 34%), too strong in 6 of 14, with the right sign in 10 of 11 changes over 0.1 eV. Lone atoms' binding, nearly all on metals, had a median error of 26% (0.53 eV; always guessing the measured median gives 15%), too strong in 21 of 26, with the right sign in 48 of 62 changes over 0.1 eV. Whether the flat cluster of six is the lower gave the observed wetting in 50 of 59 pairs, and wrongly said 'wets' in 9 and 'does not wet' in 0, while guessing that metals alone are wetted gets 50. No nitride, silica or passivated face was among these. A search of twice the effort from another seed, on 25 random pairs of this sort, ended over 0.1 eV lower for 8 of 129 structures and as much higher for 1 (by at most 1.2 eV, or 11% of that one's binding against free atoms). It found 6 forms that the first hadn't, and missed 3. With a denser mesh (and a metal one layer thicker) or a wider sheet, the binding per atom of 12 clusters of four against free atoms moved by at most 0.09 eV (2%). Heaped less flat moved by at most 0.11 eV (10% of its mean size), but for one case whose new search missed the lowest heap, by 2.0 eV.", "doubts": ["Some of these results are doubtful; see the notes after them."], "energies_eV": {"heaped less flat, for the whole cluster (positive if flat is lower)": {"PBEsol": 0.63, "r²SCAN+rVV10": 0.71, "RPBE": 0.68}, "binding per atom, against lone adatoms": {"PBEsol": 0.3, "r²SCAN+rVV10": 0.34, "RPBE": 0.37}, "binding of the last atom, against a lone adatom": {"PBEsol": 0.06, "r²SCAN+rVV10": 0.12, "RPBE": 0.11}, "binding per atom, against free atoms": {"PBEsol": 3.27, "r²SCAN+rVV10": 3.03, "RPBE": 2.48}, "binding against two clusters, of 3 and 2 atoms": {"PBEsol": 0.1, "r²SCAN+rVV10": 0.03, "RPBE": 0.07}}, "agreement_on_the_sign": {"heaped less flat, for the whole cluster (positive if flat is lower)": "all 3 methods agree", "binding per atom, against lone adatoms": "all 2 methods agree"}, "structures_in_PBEsol": {"surface_cell_ang": [[12.41, 0.0], [0.0, 12.41]], "flat": {"shape": "planar", "raised_atoms": 0, "distances_between_neighbours_ang": [2.98, 3.13, 3.14, 3.18, 3.25, 3.26], "each_atom's_nearest_in_the_slab_ang": ["Ta 2.97, Ta 3.13, N 3.33, N 3.37", "Ta 2.97, Ta 3.16, N 3.32, N 3.34", "Ta 2.96, Ta 3.12, N 3.28, N 3.32", "Ta 2.87", "Ta 2.97, Ta 3.08, N 3.26, N 3.38"], "heights_over_the_clean_slab's_highest_atom_but_H_ang": [2.57, 2.57, 2.52, 2.6, 2.52], "largest_move_of_a_slab_atom_but_H_ang": 0.79, "bader_charge_e": -0.88, "atoms'_Hirshfeld_moments_muB": [0.0, 0.0, 0.0, 0.0, 0.0], "moment_of_the_cell_muB": 0.0, "work_function_eV": 4.17, "binding_within_the_cluster_lifted_off_and_frozen_eV": 8.24, "binding_of_that_frozen_cluster_to_the_slab_eV": 8.11, "distance_to_its_periodic_image_ang": 7.8, "atoms_from_its_middle_ang": ["Bi 0.59 1.67 0.01", "Bi -1.65 -0.59 0.01", "Bi 0.70 -2.82 -0.03", "Bi -2.45 2.45 0.05", "Bi 2.81 -0.71 -0.03"], "nearest_slab_atoms_ang": ["Ta -2.49 2.63 -2.82", "Ta 0.59 -3.65 -2.87", "Ta 3.70 -0.61 -2.86", "Ta 0.57 2.43 -2.86", "Ta -2.42 -0.61 -2.86", "Ta 0.61 -0.56 -2.19", "N 2.12 -2.08 -2.91", "N -0.88 -2.07 -2.86", "N -0.92 0.92 -2.87", "N 2.16 0.97 -2.89"]}, "heaped": {"shape": "three-dimensional", "raised_atoms": 1, "distances_between_neighbours_ang": [2.97, 3.01, 3.01, 3.14, 3.14, 3.22], "each_atom's_nearest_in_the_slab_ang": ["Ta 2.97, N 3.39", "Ta 2.97, N 3.40", "N 4.31", "N 2.79, Ta 3.03, Ta 3.03", "N 3.02, Ta 3.07, Ta 3.07, N 3.27"], "heights_over_the_clean_slab's_highest_atom_but_H_ang": [2.61, 2.61, 4.13, 2.25, 2.43], "largest_move_of_a_slab_atom_but_H_ang": 0.18, "bader_charge_e": -0.61, "atoms'_Hirshfeld_moments_muB": [0.0, 0.0, 0.0, 0.0, 0.0], "moment_of_the_cell_muB": 0.0, "work_function_eV": 4.1, "binding_within_the_cluster_lifted_off_and_frozen_eV": 8.9, "binding_of_that_frozen_cluster_to_the_slab_eV": 6.82, "distance_to_its_periodic_image_ang": 5.4, "atoms_from_its_middle_ang": ["Bi 0.74 -1.61 -0.20", "Bi 0.74 1.61 -0.20", "Bi -1.30 0.00 1.33", "Bi -3.60 0.00 -0.56", "Bi 3.42 0.00 -0.37"], "nearest_slab_atoms_ang": ["N -4.50 0.00 -3.20", "Ta 0.17 -1.60 -3.12", "Ta 0.17 1.61 -3.12", "N 4.99 0.00 -2.95", "Ta -2.84 -1.47 -3.10", "Ta -2.84 1.48 -3.10", "Ta 3.38 -1.45 -3.07", "Ta 3.38 1.46 -3.07", "N 1.72 0.00 -3.17", "N -1.26 0.00 -2.98", "N 1.77 -3.14 -3.04", "N 1.77 3.15 -3.04"]}}, "lone_adatom": {"binding_against_the_free_atom_eV": {"PBEsol": 2.97, "r²SCAN+rVV10": 2.7, "RPBE": 2.11}, "in_PBEsol": {"each_atom's_nearest_in_the_slab_ang": ["N 2.38"], "heights_over_the_clean_slab's_highest_atom_but_H_ang": [1.97], "largest_move_of_a_slab_atom_but_H_ang": 0.2, "bader_charge_e": -0.17, "atoms'_Hirshfeld_moments_muB": [0.0], "moment_of_the_cell_muB": 0.0, "work_function_eV": 3.55}}, "free_atom's_unpaired_electrons": {"PBEsol": 3.0, "r²SCAN+rVV10": 3.0, "RPBE": 3.0}, "clean_slab_in_PBEsol": {"work_function_eV": 3.39}, "other_runs": "Those of the lone adatom, the clean slab and the other references are in this pair's record of two atoms, and each smaller cluster's in its own.", "notes_on_the_results": {"doubts": ["With 5 Bi a learned potential gave a lower structure that came too near its periodic image, such as an endless chain, so a larger cell may hold a lower and longer shape.", "The clean slab is magnetic in r²SCAN+rVV10, which may be an artefact, and the energies there include whatever of that magnetism the metal quenches."]}, "run_times": ["relaxations with a learned potential, and not DFT, 5 runs (101 atoms): 2 to 37 s each on one shared H100.", "search for a cluster's structures on the learned potential PET-MAD-S v1.6.0 (101 atoms): 423 s on 8 vCPUs (Intel Xeon).", "search for a cluster's structures on the learned potential PET-OMat-S v1.0.0 (101 atoms): 495 s on 8 vCPUs (AMD EPYC).", "PBEsol points of a first look at a cluster, in the DFT code, 8 runs (101 atoms): 175 to 447 s each on 8 vCPUs (AMD EPYC, AMD EPYC 9755, Intel Xeon).", "PBEsol points of a first look at a cluster (first steps chosen on PET-MAD-S v1.6.0, corrected to them), in the DFT code, 9 runs (101 atoms): 170 to 384 s each on 8 vCPUs (AMD EPYC, AMD EPYC 9755, Intel Xeon).", "PBEsol points of a first look at a cluster (first steps chosen on PET-OMat-S v1.0.0, corrected to them), in the DFT code, 8 runs (101 atoms): 137 to 503 s each on 8 vCPUs (AMD EPYC, AMD EPYC 9755, Intel Xeon).", "PBEsol points that relax a cluster (first steps chosen on PET-MAD-S v1.6.0, corrected to them), in the DFT code, 5 runs (101 atoms): 356 to 1,056 s each on 8 vCPUs (AMD EPYC, Intel Xeon).", "PBEsol points that relax a cluster (first steps chosen on PET-OMat-S v1.0.0, corrected to them), in the DFT code, 2 runs (101 atoms): 282 to 572 s each on 8 vCPUs (AMD EPYC, AMD EPYC 9755).", "PBEsol points that relax a cluster, in the DFT code (101 atoms): 768 s on 8 vCPUs (Intel Xeon).", "PBEsol points that relax a cluster, with the search for lower states (first steps chosen on PET-MAD-S v1.6.0, corrected to them), in the DFT code, 2 runs (101 atoms): 435 to 1,175 s each on 32 vCPUs (AMD EPYC, Intel Xeon).", "PBEsol points that relax a cluster, with the search for lower states (first steps chosen on PET-OMat-S v1.0.0, corrected to them), in the DFT code (101 atoms): 1,166 s on 32 vCPUs (AMD EPYC 9755).", "r²SCAN+rVV10 points that relax a cluster, with the search for lower states (first steps chosen on PET-MAD-S v1.6.0, corrected to them), in the DFT code (101 atoms): 8,476 s on 32 vCPUs (Intel Xeon).", "RPBE points that relax a cluster, with the search for lower states (first steps chosen on PET-MAD-S v1.6.0, corrected to them), in the DFT code (101 atoms): 5,362 s on 32 vCPUs (AMD EPYC 9755).", "PBEsol single points of a cluster lifted off its slab, with the search for lower states, in the DFT code, 2 runs (5 atoms): 55 to 106 s each on 8 vCPUs (AMD EPYC 9755).", "r²SCAN+rVV10 points that relax a cluster, with the search for lower states (first steps chosen on PET-OMat-S v1.0.0, corrected to them), in the DFT code (101 atoms): 4,980 s on 32 vCPUs (AMD EPYC).", "RPBE points that relax a cluster, with the search for lower states (first steps chosen on PET-OMat-S v1.0.0, corrected to them), in the DFT code (101 atoms): 2,149 s on 32 vCPUs (Intel Xeon)."]}